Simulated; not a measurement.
{"formula": "Nb3TeAt7", "space_group": "P3m1", "property": "Bader charges", "method": {"name": "r²SCAN+rVV10, with Bader's analysis of the density", "program": "our DFT code", "known_error": "In our tests on over 100 crystals, our DFT code's and VASP's mean charges of an element differed by 0.01 e in the median, and by about 0.3 e at most, in perchlorates, where our DFT code's match a calculation with all the electrons."}, "notes": ["Sites are numbered by element in the order of the structure's list, and are given only where an element's atoms differ by 0.05 e or more.", "A Bader charge is not an oxidation state: in a salt it's usually smaller, and in an alloy it also counts how the atoms share the space.", "Our own script averages the atoms' charges, and gives any maximum of the density on a bond between two like atoms of a non-metal or metalloid to those atoms.", "The values leave out spin–orbit coupling.", "The remaining notes are on the crystal's structure and ground state.", "Nearly all the compounds of At from which the hull is built are copies of like elements' compounds, so a missing competing phase is likelier than usual.", "Spin–orbit coupling, left out unless a result names it, is strong in At. In our r²SCAN tests it raised four astatides' formation energies by 0.2 eV per At atom, lowered KAtF₄'s by as much, and narrowed the astatides' gaps by up to 0.9 eV.", "With spin–orbit coupling a gap in r²SCAN+rVV10 is usually too narrow, so it needn't be nearer the real one than the gap without."], "caution": "The crystal's structure or ground state is in some doubt; see the notes after the results.", "structure": {"cell": {"a": 7.861, "c": 7.071}, "sites": [["Nb", "3d", 0.1291, 0.8709, 0], ["Te", "1a", 0, 0, 0.2921], ["At", "1b", "1/3", "2/3", 0.7848], ["At", "3d", 0.502, 0.498, 0.2274], ["At", "3d", 0.8301, 0.1699, 0.7294]], "relaxed_in": "r²SCAN+rVV10", "starting_structure": "a guess, made by putting other elements into another crystal's structure, with its cell estimated from like compounds, by learned potentials and a fit to DFT's volumes"}, "values": {"mean_charges_e": {"Nb": 1.11, "Te": -0.57, "At": -0.39}, "charges_of_unlike_sites_e": {"At1": -0.44, "At2": -0.43, "At3": -0.34}, "mean_basin_volumes_Å3": {"Nb": 16.8, "Te": 35.2, "At": 41.8}}, "ground_state": {"method": "r²SCAN+rVV10", "program": "our DFT code", "energy_above_hull_meV_per_atom": 0, "magnetic_order": "none"}, "notes_on_the_results": {"notes": ["The remaining notes are on the crystal's structure and ground state.", "In r²SCAN+rVV10, a gap as narrow as this crystal's is often half the real one, or less.", "Spin–orbit coupling takes the ground state's density of states at the Fermi level from 0.00 to 0.07 per eV per atom."]}, "run_times": {"this_property": ["Our DFT code, r²SCAN+rVV10 single point with Bader charges (11 atoms, 150 k-points): 1.7 min on 4 vCPUs (Intel Xeon)."]}}